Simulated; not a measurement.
{"formula": "KRaLaWO6", "space_group": "F-43m", "property": "effective masses", "method": {"name": "r²SCAN without spin–orbit coupling or phonons, as the bare bands' conductivity masses, averaged over each edge's carriers at 300 K", "program": "The DFT code and BoltzTraP2 26.3.1", "known_error": "In our tests against HSE06 with spin–orbit coupling, r²SCAN's mean masses were 8% off for the electrons of 12 semiconductors and 13% off for the holes of nine, which were mostly too light."}, "notes": ["The distance to the next band is the least at one k-point, among the states within 0.1 eV of the edge.", "The remaining notes are on the crystal's structure and ground state.", "Nearly all the compounds of Ra from which the hull is built are copies of like elements' compounds, so a missing competing phase is likelier than usual.", "The gap in r²SCAN is typically 20 to 30% too narrow, by our tests."], "values": {"electron_mass_mₑ": 0.7, "electron_density_of_states_mass_mₑ": 2.1, "effective_density_of_conduction_states_at_300_K_per_cm3": 7.7e+19, "conduction_bottom_at": "X", "distance_to_the_next_conduction_band_eV": 0.86, "hole_mass_mₑ": 2.9, "hole_density_of_states_mass_mₑ": 11, "effective_density_of_valence_states_at_300_K_per_cm3": 9e+20, "valence_top_at": "Γ", "distance_to_the_next_valence_band_eV": 0.0}, "structure": {"cell": {"a": 8.628}, "sites": [["K", "4a", 0, 0, 0], ["Ra", "4b", 0.5, 0.5, 0.5], ["La", "4c", 0.25, 0.25, 0.25], ["W", "4d", 0.75, 0.75, 0.75], ["O", "24g", 0.5265, 0.25, 0.25]], "relaxed_in": "r²SCAN", "starting_structure": "a guess, made by putting other elements into another crystal's structure, with its cell estimated from like compounds, by learned potentials and a fit to DFT's volumes"}, "ground_state": {"method": "r²SCAN", "program": "dft", "energy_above_hull_meV_per_atom": 14, "magnetic_order": "none"}, "notes_on_the_results": {"notes": ["Three bands meet at the valence top, to within 5 meV."]}, "run_times": {"this_property": ["r²SCAN single point with band energies, 2 runs (10 atoms, 4×4×4 k-mesh): 19 s (bands at 20 k-points) and 30 s (bands at 112 k-points) on 4 vCPUs (Intel Xeon).", "r²SCAN single point with band energies, 3 runs (10 atoms, 4×4×4 k-mesh): from 16 s (bands at 215 k-points) to 39 s (bands at 320 k-points) on 16 vCPUs (Intel Xeon), summing to 91 s.", "BoltzTraP2, band interpolation and Boltzmann transport (10 atoms, 6 bands, 319 irreducible k-points): 7 s on 4 vCPUs (AMD EPYC).", "Together these used 28 vCPU-minutes."]}}